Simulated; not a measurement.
{"formula": "Nb4SiBi2", "space_group": "I4/mcm", "property": "orbital make-up of the electronic states", "method": {"name": "r²SCAN, with Löwdin's projections of the states", "program": "our DFT code", "known_error": "In our tests on 61 crystals, our DFT code and VASP agreed within 0.05 eV on a centre and 1 point on a share nine times in ten, but another choice of orbitals often changes a share by 10 to 60% of itself, and typically moves a centre by 0.1 eV, or by 0.3 for an early metal's d and 0.7 for a metal's p."}, "notes": ["Our DFT code projects the states on free atoms' orbitals, made orthogonal by Löwdin's method, and our own script averages over energy, so counts and shares are approximate.", "A shell's centre is the mean energy of the middle 80% of its filled states, over all its element's atoms, and its marks are the means around their 10% and 90% points. Its count includes its share of the bonds, so a formally empty shell has one too.", "Energies are from the Fermi level, and states are counted down to −17 eV. A shell may have gaps between its marks, so its centre is a mean and needn't be a level. Weight in a distant band can pull a mark far out, and the centre too.", "Densities of states are of both spins, and are converged to about 5%, except beside narrow peaks and in dips. Those at the Fermi level are averaged over about 0.1 eV, so beside a steep edge they take in its tail.", "The rest of the states lies in shells that aren't named, such as most elements' outer s, or in no orbital, as between the atoms. Most metals' empty p shells aren't projected on, so their neighbours' counts and shares take in part of that weight.", "These states are calculated without spin–orbit coupling, which would split Bi 6p."], "structure": {"cell": {"a": 10.652, "c": 4.933}, "sites": [["Nb", "16k", 0.0846, 0.1992, 0], ["Si", "4a", 0, 0, 0.25], ["Bi", "8h", 0.1374, 0.6374, 0]], "relaxed_in": "r²SCAN", "starting_structure": "a guess, made by putting other elements into another crystal's structure, and relaxing or resizing it with learned potentials"}, "values": {"filled_shells": {"Nb 4d": {"electrons_per_atom": 4.4, "centre_eV": -2.55, "lower_mark_eV": -5.8, "upper_mark_eV": -0.8}, "Si 3p": {"electrons_per_atom": 2.7, "centre_eV": -4.59, "lower_mark_eV": null, "upper_mark_eV": -2.7}, "Bi 6s": {"electrons_per_atom": 1.6, "centre_eV": -11.74, "lower_mark_eV": -12.4, "upper_mark_eV": -7.8}, "Bi 6p": {"electrons_per_atom": 3.4, "centre_eV": -3.49, "lower_mark_eV": -5.5, "upper_mark_eV": -1.4}}, "states_at_the_fermi_level_per_eV_per_atom": 0.6, "mean_states_per_eV_per_atom_in_ranges_from_the_fermi_level": {"−1.5 to 0 eV": 0.49, "−0.3 to 0 eV": 0.47, "0 to 0.3 eV": 0.7, "0 to 1.5 eV": 0.87}, "shares_at_the_fermi_level_percent": {"Nb 4d": 83, "Bi 6p": 7, "Si 3p": 3, "Bi 6s": 1, "the rest": 6}, "states_at_the_fermi_level_per_eV_per_atom_of_its_element": {"Nb 4d": 0.88, "Si 3p": 0.11, "Bi 6s": 0.027, "Bi 6p": 0.15}}, "ground_state": {"method": "r²SCAN", "program": "our DFT code", "energy_above_hull_meV_per_atom": 0, "magnetic_order": "none"}, "notes_on_the_results": {"notes": ["Part of Si 3p lies far down, among the s bands, which pull its lower mark down to −8.0 eV, so that isn't given as a value.", "Within 1.5 eV of the Fermi level the density of states, per eV and atom and averaged over about 0.1 eV, is highest (1.41) at the upper end of that range. Within 1.5 eV of the Fermi level it is lowest (0.24) at −0.45 eV."]}, "run_times": {"this_property": ["Our DFT code, r²SCAN single point with density of states (14 atoms, 8×8×8 k-mesh, 15×15×15 k-mesh for the density of states): 74 s on 16 vCPUs (AMD EPYC)."]}}